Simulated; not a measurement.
{"formula": "SrAu2F8", "space_group": "Pnnm", "property": "effective masses", "method": {"name": "r²SCAN without spin–orbit coupling or phonons, as the bare bands' conductivity masses, averaged over each edge's carriers at 300 K", "program": "The DFT code and BoltzTraP2 26.3.1"}, "notes": ["A carrier's mass is the harmonic mean over directions.", "The distance to the next band is the least at one k-point, among the states within 0.1 eV of the edge.", "Spin–orbit coupling on its heavy atoms can change the masses markedly.", "Values are capped at 50 mₑ. A heavier mass is only rough, and the interpolation's noise can make it far too light.", "Coordinates of k are in the reciprocal axes of the conventional cell.", "The remaining notes are on the crystal's structure and ground state.", "In our tests on compounds of Rh, Ir, Pd, Pt or Au with oxygen or a halogen, the gap in r²SCAN was typically 30 to 50% narrower than HSE06's, which may itself be too wide.", "With spin–orbit coupling a gap in r²SCAN is usually too narrow, so it needn't be nearer the real one than the gap without."], "caution": "Some of these results are doubtful; see the notes after them.", "values": {"electron_mass_mₑ": 6.1, "electron_masses_by_direction_mₑ": {"along c": 2.4, "along a": 18, "along b": "over 50"}, "electron_density_of_states_mass_mₑ": 12, "effective_density_of_conduction_states_at_300_K_per_cm3": 1e+21, "conduction_bottom_at": "zone-boundary point k = (0, 0.5, 0.5)", "distance_to_the_next_conduction_band_eV": 0.0, "hole_mass_mₑ": 13, "hole_masses_by_direction_mₑ": {"along c": 7.8, "along b": 12, "along a": 41}, "hole_density_of_states_mass_mₑ": 18, "effective_density_of_valence_states_at_300_K_per_cm3": 1.9e+21, "valence_top_at": "near k = (0, 0, 0.42)", "distance_to_the_next_valence_band_eV": 0.0}, "structure": {"cell": {"a": 5.497, "b": 11.499, "c": 5.823}, "sites": [["Sr", "2a", 0, 0, 0], ["Au", "4g", 0.1814, 0.3028, 0], ["F", "8h", 0.1622, 0.1799, 0.2258], ["F", "8h", 0.1985, 0.4219, 0.2327]], "relaxed_in": "r²SCAN", "starting_structure": "a guess, made by putting other elements into another crystal's structure, and relaxing or resizing it with learned potentials"}, "ground_state": {"method": "r²SCAN", "program": "dft", "energy_above_hull_meV_per_atom": 20, "magnetic_order": "none"}, "notes_on_the_results": {"notes": ["The conduction band comes within 0.02 eV of its bottom at a point near k = (0, 0, 0.42) too.", "Electrons, whose edge lies at the zone-boundary point k = (0, 0.5, 0.5): 2.38 mₑ along c, 18.2 along a and 64 along b, with a harmonic mean of 6.12. Their band comes within 0.02 eV of that edge at a point near k = (0, 0, 0.42), where the gap counts as direct. Their density-of-states mass, with all bands and valleys, is 11.7 mₑ. Two bands meet at the edge, to within 5 meV.", "With spin–orbit coupling the valence top is at Γ, so the holes' masses may differ from these.", "The remaining notes are on the crystal's structure and ground state.", "The crystal's relaxation began in space group P2_1/c with 22 atoms in the primitive cell, and ended within 0.03 Å of the higher symmetry of space group Pnnm.", "The crystal lies 20 meV per atom above another structure of this formula, one built by analogy with a form of BaAu₂F₈, in space group I-4."], "on_the_method": {"known_error": "We have no test on bands as narrow as its electrons' and holes', whose masses depend strongly on the functional, and whose real carriers often hop as small polarons."}}, "run_times": {"this_property": ["r²SCAN single point with band energies, 5 runs (22 atoms, 24 k-points): from 13 s (bands at 46 k-points) to 51 s (bands at 320 k-points) on 16 vCPUs (AMD EPYC), summing to 2.7 min.", "r²SCAN single point with band energies (22 atoms, 24 k-points, bands at 2 k-points): 13 s on 4 vCPUs (AMD EPYC).", "BoltzTraP2, band interpolation and Boltzmann transport (22 atoms, 16 bands, 404 irreducible k-points): 7 s on 4 vCPUs (AMD EPYC).", "Together these used 45 vCPU-minutes."]}}